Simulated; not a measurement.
{"formula": "Mn9Te8", "space_group": "P1", "property": "Bader charges", "method": {"name": "r²SCAN+rVV10, with Bader's analysis of the density", "program": "our DFT code", "known_error": "In our tests on over 100 crystals, our DFT code's and VASP's mean charges of an element differed by 0.01 e in the median, and by about 0.3 e at most, in perchlorates, where our DFT code's match a calculation with all the electrons."}, "notes": ["Sites are numbered by element in the order of the structure's list, and are given only where an element's atoms differ by 0.05 e or more.", "A Bader charge is not an oxidation state: in a salt it's usually smaller, and in an alloy it also counts how the atoms share the space.", "Our own script averages the atoms' charges, and gives any maximum of the density on a bond between two like atoms of a non-metal or metalloid to those atoms.", "The values leave out spin–orbit coupling.", "The remaining notes are on the crystal's structure and ground state.", "r²SCAN+rVV10 can choose the wrong magnetic order, or give one to a crystal that really has none."], "caution": "The crystal's structure or ground state is in some doubt; see the notes after the results.", "structure": {"cell": {"a": 7.344, "b": 7.672, "c": 8.033, "alpha": 74.57, "beta": 73.95, "gamma": 87.57}, "sites": [["Mn", "1a", 0, 0, 0], ["Mn", "1a", -0.0071, 0.9965, 0.5018], ["Mn", "1a", 0.3988, 0.8366, 0.192], ["Mn", "1a", 0.6258, 0.2386, 0.0357], ["Mn", "1a", 0.6326, 0.2327, 0.5319], ["Mn", "1a", 0.6766, 0.9033, 0.8108], ["Mn", "1a", 0.6655, 0.9027, 0.4218], ["Mn", "1a", 0.7631, 0.6067, 0.1466], ["Mn", "1a", 0.7702, 0.6025, 0.6658], ["Te", "1a", 0.027, 0.7352, 0.8135], ["Te", "1a", 0.0206, 0.7267, 0.31], ["Te", "1a", 0.3772, 0.1127, 0.8798], ["Te", "1a", 0.3714, 0.1104, 0.3775], ["Te", "1a", 0.4776, 0.5775, 0.9802], ["Te", "1a", 0.4902, 0.575, 0.484], ["Te", "1a", 0.9114, 0.2618, 0.7091], ["Te", "1a", 0.9099, 0.2607, 0.2037]], "relaxed_in": "r²SCAN+rVV10", "starting_structure": "a guess, made by putting other elements into another crystal's structure, and relaxing or resizing it with learned potentials"}, "values": {"mean_charges_e": {"Mn": 0.79, "Te": -0.88}, "charges_of_unlike_sites_e": {"Mn1": 0.88, "Mn2": 0.77, "Mn3": 0.86, "Mn4": 0.87, "Mn5": 0.83, "Mn6": 0.58, "Mn7": 0.59, "Mn8": 0.86, "Mn9": 0.83, "Te1": -0.85, "Te2": -0.92, "Te3": -0.87, "Te4": -0.89, "Te5": -0.85, "Te6": -0.87, "Te7": -0.92, "Te8": -0.91}, "mean_basin_volumes_Å3": {"Mn": 14.3, "Te": 36.3}}, "ground_state": {"method": "r²SCAN+rVV10", "program": "our DFT code", "energy_above_hull_meV_per_atom": 120, "magnetic_order": "antiferromagnetic"}, "notes_on_the_results": {"notes": ["The remaining notes are on the crystal's structure and ground state.", "The crystal's relaxation moved far from the starting structure.", "The ground state's band edges weren't searched for again with spin–orbit coupling, so its gap with that may be too wide.", "Calculated moments can open a gap as narrow as this crystal's in one that is really a metal, as r²SCAN's do in TaSe₂, though a real gap may also be wider."]}, "run_times": {"this_property": ["Our DFT code, r²SCAN+rVV10 single point with Bader charges (34 atoms, 120 k-points, spin-polarised): 44 min on 16 vCPUs (AMD EPYC)."]}}